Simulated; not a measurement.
{"formula": "Zr4VSe8", "space_group": "C2/m", "property": "altermagnetism and spin splitting", "method": {"name": "r²SCAN", "program": "dft", "known_error": "Its classing of a given order agreed with a second analysis for all 137 antiferromagnets in our tests, so it is as sure as the calculated order and structure."}, "notes": ["The remaining notes are on the crystal's structure and ground state.", "Without a U, r²SCAN can turn an insulating sulfide or selenide with moments into a metal, as r²SCAN did GaV₄S₈ in our tests, though most such metals had no gap in HSE06 either.", "r²SCAN can give a metal moments that are too large, or that the real one lacks, and can choose the wrong order."], "structure": {"cell": {"a": 12.539, "b": 7.535, "c": 8.982, "beta": 133.66}, "sites": [["Zr", "4g", 0, 0.2595, 0], ["Zr", "4i", 0.2588, 0, 0.5063], ["V", "2c", 0, 0, 0.5], ["Se", "4i", 0.0387, 0, 0.828], ["Se", "4i", 0.4513, 0, 0.1654], ["Se", "8j", 0.2031, 0.2455, 0.6681]], "relaxed_in": "r²SCAN", "starting_structure": "a guess, made by putting other elements into another crystal's structure, and relaxing or resizing it with learned potentials"}, "values": {"is_altermagnet": false, "largest_spin_moment_within_a_sphere_μB": 2.24}, "ground_state": {"method": "r²SCAN", "program": "dft", "energy_above_hull_meV_per_atom": 0, "magnetic_order": "antiferromagnetic"}, "notes_on_the_results": {"notes": ["In the calculated order, spins are opposed in all of the V–V pairs at 7.31 Å and in all at 7.51 Å. The real crystal's pattern can be another.", "It isn't an altermagnet, since a translation takes one spin's atoms to the other's, which makes the two spins' bands the same at every k-point. None of the orders that were searched is one."]}}